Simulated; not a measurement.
{"formula": "Mg3TiIr2", "space_group": "Fd-3m", "property": "Bader charges", "method": {"name": "r²SCAN, with Bader's analysis of the density", "program": "our DFT code", "known_error": "In our tests on over 100 crystals, our DFT code's and VASP's mean charges of an element differed by 0.01 e in the median, and by about 0.3 e at most, in perchlorates, where our DFT code's match a calculation with all the electrons."}, "notes": ["A Bader charge is not an oxidation state: in a salt it's usually smaller, and in an alloy it also counts how the atoms share the space.", "Our own script averages the atoms' charges, and gives any maximum of the density on a bond between two like atoms of a non-metal or metalloid to those atoms.", "Electrons between the atoms, as in an electride, count as an atom's unless the density has a maximum there.", "The values leave out spin–orbit coupling."], "structure": {"origin_choice": 2, "cell": {"a": 11.886}, "sites": [["Mg", "48f", 0.4261, 0.125, 0.125], ["Ti", "16c", 0, 0, 0], ["Ir", "32e", 0.2117, 0.2117, 0.2117]], "relaxed_in": "r²SCAN", "starting_structure": "a guess, made by putting other elements into another crystal's structure, and relaxing or resizing it with learned potentials"}, "values": {"mean_charges_e": {"Mg": 1.5, "Ti": 1.45, "Ir": -2.98}, "mean_basin_volumes_Å3": {"Mg": 7.2, "Ti": 9.5, "Ir": 37.0}}, "ground_state": {"method": "r²SCAN", "program": "our DFT code", "energy_above_hull_meV_per_atom": 0, "magnetic_order": "none"}, "run_times": {"this_property": ["Our DFT code, r²SCAN single point with Bader charges (24 atoms, 6×6×6 k-mesh): 62 s on 4 vCPUs (Intel Xeon)."]}}